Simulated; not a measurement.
{"material": "Cmcm TiSi₂(010) on P-4m2 AlInP₂(001) [zincblende (100)]", "family": "metals on semiconductors and insulators", "design": {"substrate": "AlInP2", "film": "TiSi2 Cmcm", "fit": 1}, "method": "One abrupt interface between two stoichiometric slabs in vacuum, at 0 K, with the film strained to the substrate. Indices are on the axes of each space group's standard setting. Each crystal was relaxed beforehand in r²SCAN+rVV10 in VASP. The learned potential PET-MAD ranked its faces and endings, and with D3 chose the arrangement, and but for magnetic metals and some other magnets set the film's thinning and inner displacements and each slab's far face, which DFT holds as they are. r²SCAN+rVV10 in our DFT code (PAW, 480 eV, dipole correction) relaxed up to 6 Å on each side of the interface, and the same atoms of each slab alone, for up to three pairs of endings. The values are those of the pair with the highest work of separation less the cost of its two cuts, which is the potential's less what the bare slabs gain in DFT. Band edges are those of the unstrained bulk crystals in HSE06, plus any spin–orbit shift from r²SCAN in VASP, lined up by the atoms' potentials in each slab's middle, and followed to the interface along any field there.", "check_against_measurements": {"summary": "The barriers were compared with published measurements on 249 pairs, whatever face was measured and with a pair's two barriers related by its measured gap, and were 0.45 eV off for electrons and 0.53 for holes (root mean square), with the largest misses on wide gaps. Their differences between two substrates under one metal beat predicting none, though for electrons only narrowly without the gaps of over 5 eV, but those between two metals on one substrate didn't: they were 0.44 eV off against 0.38, though 70% of those measured at 0.2 eV or more had the right sign. The works were compared with those of 62 pairs, mostly from liquid drops on ceramics or glass and then raised by 28% (the median by which the solid metals' calculated surface energies exceed their liquids' measured surface tensions), and were 0.76 J/m² too high on average, most of all on nitrides, SiC and diamond, and their differences were worse than predicting none (1.04 against 0.54 J/m²). The dipole is unchecked. Where two metals' barriers were calculated to differ by 0.65 eV or more, the measured difference was typically a third of that, so a ranking of metals is the calculation's, and may not hold in real contacts. The 25 electron barriers that were calculated at 0.6 eV or less, with 1.5 eV or more for holes, were 0.5 eV too low on average. About a fifth of the library was added after this comparison: most of its magnets, ordered alloys and semimetals, every crystal of over 24 atoms, and those with Pr, Nd or a noble gas. Eleven electron barriers with those metals, seven of them Cr's, were then 0.77 eV off, or 0.43 without Cr on BN, which was 2.2 eV too low. Three more were stopped unfinished.", "properties": {"electron barrier": {"bar": "missed, with an error in a change of substrate of 0.63 eV, against a bar of 0.40 and 1.31 for predicting no change", "least_change_taken_as_resolved": "0.65 eV"}, "hole barrier": {"bar": "missed, with an error in a change of substrate of 0.80 eV, against a bar of 0.40 and 1.71 for predicting no change", "least_change_taken_as_resolved": "0.8 eV"}}, "failed": {"a barrier's change between two metals on one substrate": "an error of 0.44 eV, against a bar of 0.40 and 0.38 for predicting no change", "work of separation": "an error in a change of 1.04 J/m², against a bar of 0.45 and 0.54 for predicting no change"}}, "warnings": ["Under this face, AlInP₂'s ordered cell has planes with unlike shares of In and Al, where a random alloy's are alike. So its bare levels and the values belong to this ordering and ending, and needn't be the alloy's.", "AlInP₂ is a small ordered cell, which stands for a crystal whose mixed atoms are usually disordered. Its gap and band edges may differ from a random one's by a few tenths of an eV.", "Nothing tests how far the two crystals would react in time, or whether this interface could be grown. Other faces, endings or oxygen contents can give very different values."], "caution": "Some of these results are doubtful; see the notes after them.", "substrate": {"formula": "AlInP2", "space_group": "P-4m2", "lattice_lengths_A": [4.0, 4.0, 5.688], "face": "(001)", "cells_in_the_ending": 2, "outer_planes_before_relaxing": "In, P₂ at 1.5 Å, Al₂ at 2.8 Å", "on_the_relaxed_bare_face": "each element's outermost atom lies at a depth of 0.0 Å for In, 0.3 Å for P and 1.7 Å for Al", "hse06_gap_eV": 2.19, "r2scan_rvv10_gap_without_spin_orbit_coupling_eV": 1.84, "spin_orbit_coupling_included": true, "bare_ionisation_energy_eV": 5.25, "bare_electron_affinity_eV": 3.06}, "film": {"formula": "TiSi2", "space_group": "Cmcm", "lattice_lengths_A": [3.522, 13.501, 3.563], "face": "(010)", "cells_in_the_ending": 1, "outer_planes_before_relaxing": "Ti, Si at 0.6 Å, Si at 2.2 Å, Ti at 2.8 Å", "on_the_relaxed_bare_face": "each element's outermost atom lies at a depth of 0.0 Å for Ti and 0.2 Å for Si", "note": "The lattice lengths are the unstrained crystal's, and the bare levels the strained film's.", "bare_work_function_eV": 3.69}, "fit": "5 cells of TiSi₂(010) on 4 of AlInP₂(001), with [10-2] along [010], in 64.0 Å² and 124 atoms; the film is strained by +1.6% and +0.4% in the plane and −0.4% along its normal", "values": {"electron_barrier_eV": 1.0, "hole_barrier_eV": 1.19, "work_of_separation_J_per_m2": 1.81, "shortest_distance_across_A": 2.47, "interface_dipole_eV": -0.37}, "standard_errors": {}, "definitions": {"electron_barrier_eV": "The substrate's conduction edge less the Fermi level.", "hole_barrier_eV": "The Fermi level less the substrate's valence edge.", "work_of_separation_J_per_m2": "The energy to part the interface into two relaxed slabs, with the film still strained.", "shortest_distance_across_A": "The shortest distance between an atom of the substrate and one of the film.", "interface_dipole_eV": "How far joining raises the film's levels against the substrate's, from where a common vacuum level puts them."}, "search": ["the learned potential PET-MAD, with D3's dispersion, relaxed 40 placings of 3 pairs of endings, and has a work of separation of 1.91 J/m² for this one", "AlInP₂(001) is made neutral by a partly filled outer plane, and ends, before relaxing and in 2 cells of its face, in In, P₂ at 1.5 Å, Al₂ at 2.8 Å", "TiSi₂ ends, before relaxing and in one cell of its face, in Ti, Si at 0.6 Å, Si at 2.2 Å, Ti at 2.8 Å", "AlInP₂'s indices are on its ordered cell's axes, and its (001) is the (100) face of its parent zincblende"], "other_endings": ["in the same DFT with TiSi₂ ending in Si, Ti at 0.6 Å, Si₂ at 2.6 Å, which ranks 0.59 J/m² behind: electron barrier 1.30 eV, hole barrier 0.89 eV, dipole −0.09 eV and work of separation 1.14 J/m², with a bare work function of 4.26 eV for TiSi₂ and Si–P nearest across (its joined cell's furthest atom, of In, moved 0.96 Å)", "in the same DFT with TiSi₂ ending in Si₂, Ti at 2.0 Å, Si at 2.6 Å, which ranks 0.72 J/m² behind: electron barrier 0.84 eV, hole barrier 1.35 eV, dipole +1.39 eV and work of separation 1.11 J/m², with a bare work function of 5.29 eV for TiSi₂ and Si–P nearest across (its joined cell's furthest atom, of In, moved 1.06 Å)"], "bonding": "shortest distance across 2.47 Å (Ti–P, the film's atom first); contacts within 1.17 times their covalent radii and 0.7 Å of both atoms' shortest: Ti–P 10.9 per nm² at 2.47–2.93 Å, Si–In 3.1 per nm² at 2.63–2.76 Å, Ti–In 6.3 per nm² at 2.82–3.09 Å", "structure": {"cell_A": [[0.0, 7.999, 0.0], [-7.999, 0.0, 0.0], [0.0, 0.0, 48.0]], "symbols": "In P P Al Al P P In In P P Al Al P P In In P P Al Al P P In In P P Al Al P P In In P P Al Al P P In In P P Al Al P P In In P P Al Al P P In In P P Al Al P P In Si Si Ti Si Si Ti Si Si Ti Si Si Ti Si Si Ti Si Si Ti Si Si Ti Si Si Ti Si Si Ti Si Si Ti Si Si Ti Si Si Ti Si Si Ti Si Si Ti Si Si Ti Si Si Ti Si Si Ti Si Si Ti Si Si Ti Si Si Ti", "substrate_atoms": 64, "positions_from_the_learned_potential_A": [[-0.0, 0.01, 7.16], [-0.0, 5.65, 7.46], [-0.0, 2.36, 7.46], [-6.0, 2.0, 8.82], [-6.0, 6.0, 8.82], [-5.98, 4.0, 10.14], [-2.02, 4.0, 10.14], [0.0, 0.0, 11.68], [0.0, 4.0, 11.68], [-0.0, 6.0, 13.23], [0.0, 2.0, 13.23], [-6.0, 2.0, 14.53], [-6.0, 6.0, 14.53], [-6.0, 4.0, 15.82], [-2.0, 4.0, 15.82], [0.0, 0.0, 17.37], [0.0, 4.0, 17.37], [-0.0, 6.0, 18.92], [0.0, 2.0, 18.92], [-6.0, 2.0, 20.21], [-6.0, 6.0, 20.21], [-6.0, 4.0, 21.51], [-2.0, 4.0, 21.51], [-7.99, 0.15, 23.05], [-0.01, 4.01, 23.02], [-7.91, 6.06, 24.46], [-0.11, 2.12, 24.69], [-6.06, 1.98, 25.94], [-6.06, 5.92, 25.93], [-6.01, 3.93, 27.38], [-3.6, 3.28, 27.65], [-0.99, 4.27, 27.43], [-4.0, 4.01, 7.16], [-4.0, 1.65, 7.46], [-4.0, 6.36, 7.46], [-2.0, 6.0, 8.82], [-2.0, 2.0, 8.82], [-1.98, 8.0, 10.14], [-6.02, 0.0, 10.14], [-4.0, 4.0, 11.68], [-4.0, 0.0, 11.68], [-4.0, 2.0, 13.23], [-4.0, 6.0, 13.23], [-2.0, 6.0, 14.53], [-2.0, 2.0, 14.53], [-2.0, 0.0, 15.82], [-6.0, 0.0, 15.82], [-4.0, 4.0, 17.37], [-4.0, 0.0, 17.37], [-4.0, 2.0, 18.92], [-4.0, 6.0, 18.92], [-2.0, 6.0, 20.21], [-2.0, 2.0, 20.21], [-2.0, 0.0, 21.51], [-6.0, 0.0, 21.51], [-3.99, 3.94, 23.07], [-4.01, 7.91, 23.05], [-4.07, 1.91, 24.6], [-3.96, 5.92, 24.68], [-1.83, 6.2, 25.8], [-2.17, 2.04, 26.03], [-1.63, 0.09, 27.29], [-6.32, 7.97, 27.16], [-3.95, 7.12, 27.62], [-0.26, 4.94, 40.84], [-1.07, 2.55, 40.83], [-1.86, 4.15, 38.82], [-7.46, 3.35, 38.35], [-3.46, 3.35, 36.73], [-1.06, 2.55, 36.12], [-1.86, 4.15, 34.18], [-7.46, 3.35, 34.15], [-0.26, 4.95, 32.19], [-1.04, 2.54, 31.56], [-1.82, 4.18, 30.04], [-2.67, 1.73, 29.35], [-6.66, 1.74, 40.84], [-7.47, 7.35, 40.83], [-0.26, 0.95, 38.82], [-5.86, 0.15, 38.35], [-1.86, 0.15, 36.73], [-7.46, 7.35, 36.12], [-0.26, 0.95, 34.18], [-5.86, 0.15, 34.15], [-6.67, 1.75, 32.21], [-7.49, 7.36, 31.56], [-0.23, 0.99, 29.92], [-1.12, 6.62, 29.44], [-5.06, 6.54, 40.84], [-5.87, 4.15, 40.83], [-6.66, 5.74, 38.82], [-4.26, 4.95, 38.35], [-0.26, 4.94, 36.73], [-5.86, 4.15, 36.12], [-6.66, 5.75, 34.17], [-4.26, 4.95, 34.15], [-5.06, 6.52, 32.2], [-5.86, 4.14, 31.55], [-6.7, 5.77, 29.97], [-7.35, 3.38, 29.51], [-3.46, 3.34, 40.84], [-4.27, 0.95, 40.83], [-5.06, 2.55, 38.82], [-2.66, 1.75, 38.35], [-6.66, 1.75, 36.73], [-4.26, 0.95, 36.12], [-5.06, 2.55, 34.18], [-2.66, 1.75, 34.15], [-3.44, 3.34, 32.18], [-4.28, 0.96, 31.69], [-5.05, 2.47, 30.02], [-5.89, 0.12, 29.59], [-1.86, 0.15, 40.84], [-2.67, 5.75, 40.83], [-3.46, 7.34, 38.82], [-1.06, 6.55, 38.35], [-5.06, 6.54, 36.73], [-2.66, 5.75, 36.12], [-3.46, 7.35, 34.19], [-1.06, 6.55, 34.15], [-1.87, 0.16, 32.2], [-2.64, 5.73, 31.64], [-3.49, 7.34, 30.18], [-4.28, 4.85, 29.43]], "relaxed_positions_A": [[-0.0, 0.01, 7.16], [-0.0, 5.65, 7.46], [-0.0, 2.36, 7.46], [-6.0, 2.0, 8.82], [-6.0, 6.0, 8.82], [-5.98, 4.0, 10.14], [-2.02, 4.0, 10.14], [0.0, 0.0, 11.68], [0.0, 4.0, 11.68], [0.0, 6.0, 13.23], [0.0, 2.0, 13.23], [-6.0, 2.0, 14.53], [-6.0, 6.0, 14.53], [-6.0, 4.0, 15.82], [-2.0, 4.0, 15.82], [0.0, 0.0, 17.37], [0.0, 4.0, 17.37], [0.0, 6.0, 18.92], [0.0, 2.0, 18.92], [-6.0, 2.0, 20.21], [-6.0, 6.0, 20.21], [-6.0, 4.0, 21.51], [-2.0, 4.0, 21.51], [-7.99, 0.17, 23.04], [-0.01, 4.0, 23.03], [-7.89, 6.08, 24.43], [-0.13, 2.11, 24.7], [-6.09, 1.99, 25.97], [-6.08, 5.91, 25.94], [-6.09, 3.94, 27.41], [-3.51, 3.23, 27.67], [-0.98, 4.32, 27.45], [-4.0, 4.01, 7.16], [-4.0, 1.65, 7.46], [-4.0, 6.36, 7.46], [-2.0, 6.0, 8.82], [-2.0, 2.0, 8.82], [-1.98, 8.0, 10.14], [-6.02, 0.0, 10.14], [-4.0, 4.0, 11.68], [-4.0, 0.0, 11.68], [-4.0, 2.0, 13.23], [-4.0, 6.0, 13.23], [-2.0, 6.0, 14.53], [-2.0, 2.0, 14.53], [-2.0, 0.0, 15.82], [-6.0, 0.0, 15.82], [-4.0, 4.0, 17.37], [-4.0, 0.0, 17.37], [-4.0, 2.0, 18.92], [-4.0, 6.0, 18.92], [-2.0, 6.0, 20.21], [-2.0, 2.0, 20.21], [-2.0, 0.0, 21.51], [-6.0, 0.0, 21.51], [-3.99, 3.92, 23.07], [-4.01, 7.91, 23.07], [-4.1, 1.9, 24.6], [-3.97, 5.91, 24.68], [-1.81, 6.19, 25.76], [-2.2, 2.0, 26.04], [-1.65, 0.04, 27.26], [-6.3, 7.96, 27.2], [-3.95, 7.02, 27.63], [-0.25, 4.96, 40.91], [-1.05, 2.56, 40.89], [-1.85, 4.16, 38.89], [-7.45, 3.36, 38.42], [-3.45, 3.36, 36.79], [-1.05, 2.56, 36.19], [-1.84, 4.15, 34.23], [-7.44, 3.35, 34.2], [-0.25, 4.95, 32.23], [-1.03, 2.55, 31.6], [-1.81, 4.19, 30.08], [-2.66, 1.73, 29.43], [-6.65, 1.76, 40.91], [-7.45, 7.36, 40.89], [-0.25, 0.96, 38.89], [-5.85, 0.16, 38.42], [-1.85, 0.16, 36.79], [-7.45, 7.36, 36.19], [-0.25, 0.95, 34.22], [-5.85, 0.16, 34.22], [-6.65, 1.76, 32.25], [-7.48, 7.38, 31.61], [-0.2, 1.01, 29.96], [-1.07, 6.64, 29.5], [-5.05, 6.55, 40.91], [-5.85, 4.16, 40.89], [-6.65, 5.76, 38.89], [-4.25, 4.96, 38.42], [-0.25, 4.96, 36.79], [-5.85, 4.16, 36.19], [-6.65, 5.75, 34.22], [-4.25, 4.96, 34.21], [-5.04, 6.54, 32.23], [-5.83, 4.14, 31.59], [-6.66, 5.78, 30.05], [-7.37, 3.39, 29.57], [-3.45, 3.36, 40.91], [-4.25, 0.96, 40.89], [-5.05, 2.56, 38.89], [-2.65, 1.76, 38.42], [-6.65, 1.76, 36.79], [-4.25, 0.96, 36.19], [-5.04, 2.56, 34.23], [-2.64, 1.76, 34.22], [-3.44, 3.35, 32.24], [-4.26, 0.97, 31.71], [-5.06, 2.47, 30.05], [-5.86, 0.14, 29.62], [-1.85, 0.16, 40.91], [-2.65, 5.76, 40.89], [-3.45, 7.36, 38.89], [-1.05, 6.56, 38.42], [-5.05, 6.56, 36.79], [-2.65, 5.76, 36.19], [-3.45, 7.36, 34.23], [-1.05, 6.55, 34.21], [-1.86, 0.17, 32.23], [-2.63, 5.73, 31.68], [-3.47, 7.33, 30.2], [-4.25, 4.84, 29.47]], "largest_force_eV_per_A": 0.053}, "notes_on_the_results": {"known_limit": "Against measurements of liquid metals on crystals with a gap, this method's works of separation did worse than predicting no change. They are those of ideal, clean faces, and can be many times the measured ones, above all on diamond, SiC and nitrides. ", "warnings": ["AlInP₂'s bare levels, and so the dipole, are those of its partly filled plane, and may be far from a real surface's. So may the line-up, where the crystals hardly bond.", "The joined cell has rearranged, moving an atom of P in AlInP₂ by 1.8 Å, and another search could end elsewhere."]}, "run_times": ["structure search with the learned potential PET-MAD and D3 (124 atoms): 289 s on 16 vCPUs (AMD EPYC).", "r²SCAN+rVV10 potentials and edges of a bulk crystal in our DFT code (4 atoms): 5 s on 16 vCPUs (AMD EPYC).", "HSE06 band edges of a bulk crystal in our DFT code (4 atoms): 7 s on 16 vCPUs (AMD EPYC).", "r²SCAN+rVV10 relaxation of a slab in our DFT code, 7 runs (60 to 124 atoms): 34 to 246 s each on 16 vCPUs (Intel Xeon).", "r²SCAN+rVV10 single point of a slab in our DFT code, 7 runs (60 to 124 atoms): 18 to 158 s each on 16 vCPUs (AMD EPYC)."]}